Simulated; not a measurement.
{"series": "Wet etching by HF with HCl, with 3 further water molecules: Si–NH₂, with NH₂ or NHSiH₃ on the centre", "what_changes": "the number of NHSiH₃ groups on the centre", "about": "These values are gathered from the members' own records, and the series may have further members that aren't given here. A pair of members is compared in the methods that have both. The methods disagree on it if two put it in opposite orders, each by more than any stated margin, and it's otherwise too close to tell if one is within that margin. Signs are counted likewise. A percentage is null where the mean size is within the margin. Agreement between methods doesn't show that they're right.", "quantities": [{"quantity": "the free-energy barrier at 25 °C, in kJ/mol, as the largest rise from the separate reactants, their complex or an intermediate", "methods_and_checks": ["Each cluster is a free molecule, whose name gives the bond that breaks after a dash, or as atoms 1 and 2 of its SMILES, and one step's rate isn't a film's etch rate. The functionals' values are def2-TZVPD single points by PySCF 2.15.1, in SMD water unless another continuum is named, on B3LYP-D4's structures, which a learned potential proposed, and with B3LYP-D4's vibrations. Any CCSD(T) is Psi4 1.11's DLPNO, with MP2's correction to the basis limit and ωB97M-V's solvation. The separate reactants are the cluster alone, and the etchant with its waters, each at 1 mol/L but for water, which is pure. Every method's barrier is along the path whose top is the lowest found by ωB97M-V, though it may start from a minimum beside that path, and every method's highest free energy is on that same path, which needn't be the lowest by the other methods. These calculations missed their check against measurements. ωB97M-V's barriers are 13 kJ/mol (17%) off on average for molecules in water, and order 49 of 53 clearly different pairs rightly, but its differences are about as far off as the measured ones are large. Against films' etch rates it's 27 kJ/mol (30%) off for Si, Ge and their compounds, and 44 (54%) too low for metals' oxides. It orders only 24 of 35 clear pairs of films rightly, and wrongly makes nitride faster than silica in dilute HF, and Ge slower than Si in H₂O₂.", "The etchant's parts start together, and the cost of bringing them together from a dilute bath is left out."], "members": [{"member": "Si(NH₂)₃–NH₂", "note": "Associative. Its zero leaves out the coming together of Cl⁻, H₃O⁺ and HF from a dilute bath, whose free energy is +45 kJ/mol by ωB97M-V at 1 mol/L, from three waters round each.", "ωB97M-V": 41.3, "PBE0-D3(BJ)": 41.2, "r²SCAN-D4": 43.9, "LC-ωPBE-D3(BJ)": 44.8, "CCSD(T)": 43.2, "ωB97M-V in C-PCM": 39.8}, {"member": "Si(NHSiH₃)(NH₂)₂–NH₂", "note": "Associative. Its zero leaves out the coming together of Cl⁻, H₃O⁺ and HF from a dilute bath, whose free energy is +45 kJ/mol by ωB97M-V at 1 mol/L, from three waters round each.", "ωB97M-V": 30.3, "PBE0-D3(BJ)": 33.0, "r²SCAN-D4": 31.9, "LC-ωPBE-D3(BJ)": 36.2, "ωB97M-V in C-PCM": 31.3}, {"member": "Si(NHSiH₃)₂(NH₂)–NH₂", "note": "Associative. Its zero leaves out the coming together of Cl⁻, H₃O⁺ and HF from a dilute bath, whose free energy is +45 kJ/mol by ωB97M-V at 1 mol/L, from three waters round each.", "ωB97M-V": 53.7, "PBE0-D3(BJ)": 56.7, "r²SCAN-D4": 57.7, "LC-ωPBE-D3(BJ)": 58.8, "ωB97M-V in C-PCM": 54.8}, {"member": "Si(NHSiH₃)₃–NH₂", "note": "Associative. Its zero leaves out the coming together of Cl⁻, H₃O⁺ and HF from a dilute bath, whose free energy is +45 kJ/mol by ωB97M-V at 1 mol/L, from three waters round each.", "ωB97M-V": 36.4, "PBE0-D3(BJ)": 40.5, "r²SCAN-D4": 40.2, "LC-ωPBE-D3(BJ)": 42.7, "ωB97M-V in C-PCM": 38.7}], "agreement": {"margin": 4.0, "all methods": {"on_each_member's_sign": {"agree": 4, "disagree": 0}, "on_each_pair's_order": {"agree": 5, "disagree": 0, "too_close_to_tell": 1}}, "PBE0-D3(BJ) against ωB97M-V": {"on_each_member's_sign": {"agree": 4, "disagree": 0}, "on_each_pair's_order": {"agree": 5, "disagree": 0, "too_close_to_tell": 1}, "mean_difference": 2.43, "mean_absolute_difference_as_percent_of_the_mean_size": 6.1, "mean_absolute_difference_in_changes_between_members_as_percent_of_their_mean_size": 17.2}, "r²SCAN-D4 against ωB97M-V": {"on_each_member's_sign": {"agree": 4, "disagree": 0}, "on_each_pair's_order": {"agree": 5, "disagree": 0, "too_close_to_tell": 1}, "mean_difference": 3.0, "mean_absolute_difference_as_percent_of_the_mean_size": 7.4, "mean_absolute_difference_in_changes_between_members_as_percent_of_their_mean_size": 11.2}, "LC-ωPBE-D3(BJ) against ωB97M-V": {"on_each_member's_sign": {"agree": 4, "disagree": 0}, "on_each_pair's_order": {"agree": 5, "disagree": 0, "too_close_to_tell": 1}, "mean_difference": 5.2, "mean_absolute_difference_as_percent_of_the_mean_size": 12.9, "mean_absolute_difference_in_changes_between_members_as_percent_of_their_mean_size": 12.3}, "ωB97M-V in C-PCM against ωB97M-V": {"on_each_member's_sign": {"agree": 4, "disagree": 0}, "on_each_pair's_order": {"agree": 5, "disagree": 0, "too_close_to_tell": 1}, "mean_difference": 0.725, "mean_absolute_difference_as_percent_of_the_mean_size": 3.6, "mean_absolute_difference_in_changes_between_members_as_percent_of_their_mean_size": 15.3}}}, {"quantity": "the path's highest free energy above the separate reactants at 25 °C, in kJ/mol", "methods_and_checks": ["Each cluster is a free molecule, whose name gives the bond that breaks after a dash, or as atoms 1 and 2 of its SMILES, and one step's rate isn't a film's etch rate. The functionals' values are def2-TZVPD single points by PySCF 2.15.1, in SMD water unless another continuum is named, on B3LYP-D4's structures, which a learned potential proposed, and with B3LYP-D4's vibrations. Any CCSD(T) is Psi4 1.11's DLPNO, with MP2's correction to the basis limit and ωB97M-V's solvation. The separate reactants are the cluster alone, and the etchant with its waters, each at 1 mol/L but for water, which is pure. Every method's barrier is along the path whose top is the lowest found by ωB97M-V, though it may start from a minimum beside that path, and every method's highest free energy is on that same path, which needn't be the lowest by the other methods. These calculations missed their check against measurements. ωB97M-V's barriers are 13 kJ/mol (17%) off on average for molecules in water, and order 49 of 53 clearly different pairs rightly, but its differences are about as far off as the measured ones are large. Against films' etch rates it's 27 kJ/mol (30%) off for Si, Ge and their compounds, and 44 (54%) too low for metals' oxides. It orders only 24 of 35 clear pairs of films rightly, and wrongly makes nitride faster than silica in dilute HF, and Ge slower than Si in H₂O₂.", "The etchant's parts start together, and the cost of bringing them together from a dilute bath is left out."], "members": [{"member": "Si(NH₂)₃–NH₂", "ωB97M-V": -28.8, "PBE0-D3(BJ)": -23.7, "r²SCAN-D4": -26.6, "LC-ωPBE-D3(BJ)": -27.6, "CCSD(T)": -27.8, "ωB97M-V in C-PCM": -27.5}, {"member": "Si(NHSiH₃)(NH₂)₂–NH₂", "ωB97M-V": -23.3, "PBE0-D3(BJ)": -18.3, "r²SCAN-D4": -17.8, "LC-ωPBE-D3(BJ)": -24.9, "ωB97M-V in C-PCM": -27.4}, {"member": "Si(NHSiH₃)₂(NH₂)–NH₂", "ωB97M-V": -18.4, "PBE0-D3(BJ)": -11.9, "r²SCAN-D4": -13.3, "LC-ωPBE-D3(BJ)": -17.5, "ωB97M-V in C-PCM": -10.4}, {"member": "Si(NHSiH₃)₃–NH₂", "ωB97M-V": -15.5, "PBE0-D3(BJ)": -4.9, "r²SCAN-D4": -10.3, "LC-ωPBE-D3(BJ)": -9.8, "ωB97M-V in C-PCM": -15.5}], "agreement": {"margin": 4.0, "all methods": {"on_each_member's_sign": {"agree": 4, "disagree": 0}, "on_each_pair's_order": {"agree": 4, "disagree": 1, "too_close_to_tell": 1}}, "PBE0-D3(BJ) against ωB97M-V": {"on_each_member's_sign": {"agree": 4, "disagree": 0}, "on_each_pair's_order": {"agree": 5, "disagree": 0, "too_close_to_tell": 1}, "mean_difference": 6.8, "mean_absolute_difference_as_percent_of_the_mean_size": 31.6, "mean_absolute_difference_in_changes_between_members_as_percent_of_their_mean_size": 40.6}, "r²SCAN-D4 against ωB97M-V": {"on_each_member's_sign": {"agree": 4, "disagree": 0}, "on_each_pair's_order": {"agree": 5, "disagree": 0, "too_close_to_tell": 1}, "mean_difference": 4.5, "mean_absolute_difference_as_percent_of_the_mean_size": 20.9, "mean_absolute_difference_in_changes_between_members_as_percent_of_their_mean_size": 22.3}, "LC-ωPBE-D3(BJ) against ωB97M-V": {"on_each_member's_sign": {"agree": 4, "disagree": 0}, "on_each_pair's_order": {"agree": 4, "disagree": 0, "too_close_to_tell": 2}, "mean_difference": 1.55, "mean_absolute_difference_as_percent_of_the_mean_size": 10.9, "mean_absolute_difference_in_changes_between_members_as_percent_of_their_mean_size": 49.6}, "ωB97M-V in C-PCM against ωB97M-V": {"on_each_member's_sign": {"agree": 4, "disagree": 0}, "on_each_pair's_order": {"agree": 4, "disagree": 0, "too_close_to_tell": 2}, "mean_difference": 1.3, "mean_absolute_difference_as_percent_of_the_mean_size": 15.6, "mean_absolute_difference_in_changes_between_members_as_percent_of_their_mean_size": 83.9}}}]}